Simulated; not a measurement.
{"material": "P-3m1 Mg₃Sb₂(0001) on F-43m AlAs(110)", "family": "junctions of semiconductors and insulators", "design": {"substrate": "AlAs", "film": "Mg3Sb2", "fit": 1}, "method": "One abrupt interface between two stoichiometric slabs in vacuum, at 0 K, with the film strained to the substrate. Indices are on the axes of each space group's standard setting. Each crystal was relaxed beforehand in r²SCAN+rVV10 in VASP. The learned potential PET-MAD ranked its faces and endings, and with D3 chose the arrangement, and but for magnetic metals and some other magnets set the film's thinning and inner displacements and each slab's far face, which DFT holds as they are. r²SCAN+rVV10 in our DFT code (PAW, 480 eV, dipole correction) relaxed up to 6 Å on each side of the interface, and the same atoms of each slab alone, for up to three pairs of endings. The values are those of the pair with the highest work of separation less the cost of its two cuts, which is the potential's less what the bare slabs gain in DFT. Band edges are those of the unstrained bulk crystals in HSE06, plus any spin–orbit shift from r²SCAN in VASP, lined up by the atoms' potentials in each slab's middle, and followed to the interface along any field there.", "check_against_measurements": {"summary": "The valence offsets were compared with published measurements on 103 pairs, whatever face was measured, and the conduction offsets on 40, many of them derived from measured gaps. They were 0.91 and 0.93 eV off (root mean square). Half of the valence offsets were within 0.38 eV, but 19 missed by over 1 eV, and the worst by 3.9 eV. Sorted afterwards, those with a face that is said to be made neutral by a partly filled plane, or with a warning of a field, did no better than predicting no change, and those with a gap of over 6 eV were about 1.2 eV off. The work and the dipole are unchecked. About a fifth of the library was added after this comparison: most of its magnets, ordered alloys and semimetals, every crystal of over 24 atoms, and those with Pr, Nd or a noble gas.", "properties": {"valence offset": {"bar": "missed, with a mean error in a change of 0.92 eV, against a bar of 0.35 and 1.76 for predicting no change", "least_change_taken_as_resolved": "0.95 eV"}, "conduction offset": {"bar": "missed, with a mean error in a change of 0.70 eV, against a bar of 0.35 and 1.42 for predicting no change", "least_change_taken_as_resolved": "0.95 eV"}}}, "known_limit": "Our DFT code often warns that a k-mesh, which is shifted off Γ, lacks the crystal's symmetry. For 107 bulk crystals with that warning, the HSE06 gaps were within 0.1 eV of VASP's. Its effect on the slabs is untested.", "warnings": ["Nothing tests how far the two crystals would react in time, or whether this interface could be grown. Other faces, endings or oxygen contents can give very different values."], "caution": "Some of these results are doubtful; see the notes after them.", "substrate": {"formula": "AlAs", "space_group": "F-43m", "lattice_lengths_A": [5.667, 5.667, 5.667], "face": "(110)", "cells_in_the_ending": 1, "outer_planes_before_relaxing": "AlAs, AlAs at 2.0 Å", "on_the_relaxed_bare_face": "each element's outermost atom lies at a depth of 0.0 Å for As and 0.7 Å for Al", "hse06_gap_eV": 1.98, "r2scan_rvv10_gap_without_spin_orbit_coupling_eV": 1.76, "spin_orbit_coupling_included": true, "bare_ionisation_energy_eV": 5.76, "bare_electron_affinity_eV": 3.78}, "film": {"formula": "Mg3Sb2", "space_group": "P-3m1", "lattice_lengths_A": [4.559, 4.559, 7.203], "face": "(0001)", "cells_in_the_ending": 1, "outer_planes_before_relaxing": "Mg, Sb at 1.0 Å, Mg at 2.6 Å", "on_the_relaxed_bare_face": "each element's outermost atom lies at a depth of 0.0 Å for Mg and 0.9 Å for Sb", "note": "The lattice lengths are the unstrained crystal's, and the bare levels the strained film's.", "hse06_gap_eV": 0.52, "r2scan_rvv10_gap_without_spin_orbit_coupling_eV": 0.54, "spin_orbit_coupling_included": true, "bare_ionisation_energy_eV": 4.0, "bare_electron_affinity_eV": 3.49}, "fit": "5 cells of Mg₃Sb₂(0001) on 4 of AlAs(110), with [1-100] along [1-10], in 90.8 Å² and 172 atoms; the film is strained by +1.5% and −0.6% in the plane and −0.2% along its normal", "values": {"valence_offset_eV": 0.63, "conduction_offset_eV": -0.83, "work_of_separation_J_per_m2": 0.91, "shortest_distance_across_A": 2.54, "interface_dipole_eV": -1.13, "alignment": "straddling (type I), with the lower conduction edge in Mg₃Sb₂ and the higher valence edge in Mg₃Sb₂"}, "standard_errors": {}, "definitions": {"valence_offset_eV": "The film's valence edge less the substrate's.", "conduction_offset_eV": "The film's conduction edge less the substrate's.", "work_of_separation_J_per_m2": "The energy to part the interface into two relaxed slabs, with the film still strained.", "shortest_distance_across_A": "The shortest distance between an atom of the substrate and one of the film.", "interface_dipole_eV": "How far joining raises the film's levels against the substrate's, from where a common vacuum level puts them."}, "search": ["the learned potential PET-MAD, with D3's dispersion, relaxed 32 placings, and has a work of separation of 0.95 J/m² for this one", "AlAs ends, before relaxing and in one cell of its face, in AlAs, AlAs at 2.0 Å", "Mg₃Sb₂ ends, before relaxing and in one cell of its face, in Mg, Sb at 1.0 Å, Mg at 2.6 Å"], "other_endings": [], "bonding": "shortest distance across 2.54 Å (Mg–As, the film's atom first); contacts within 1.17 times their covalent radii and 0.7 Å of both atoms' shortest: Mg–As 5.5 per nm² at 2.54–2.76 Å, Sb–Al 4.4 per nm² at 2.83–2.99 Å, Mg–Al 1.1 per nm² at 3.03 Å", "structure": {"cell_A": [[-8.015, 0.0, 0.0], [-4.007, -11.334, 0.0], [0.0, 0.0, 60.48]], "symbols": "Al As Al As Al As Al As Al As Al As Al As Al As Al As Al As Al As Al As Al As Al As Al As Al As Al As Al As Al As Al As Al As Al As Al As Al As Al As Al As Al As Al As Al As Al As Al As Al As Al As Al As Al As Al As Mg Sb Mg Sb Mg Mg Sb Mg Sb Mg Mg Sb Mg Sb Mg Mg Sb Mg Sb Mg Mg Sb Mg Sb Mg Mg Sb Mg Sb Mg Mg Sb Mg Sb Mg Mg Sb Mg Sb Mg Mg Sb Mg Sb Mg Mg Sb Mg Sb Mg Mg Sb Mg Sb Mg Mg Sb Mg Sb Mg Mg Sb Mg Sb Mg Mg Sb Mg Sb Mg Mg Sb Mg Sb Mg Mg Sb Mg Sb Mg Mg Sb Mg Sb Mg Mg Sb Mg Sb Mg Mg Sb Mg Sb Mg Mg Sb Mg Sb Mg", "substrate_atoms": 72, "positions_from_the_learned_potential_A": [[-8.02, -6.1, 8.53], [-6.01, -1.59, 7.85], [-6.01, -2.82, 9.97], [-8.02, -4.24, 10.08], [-8.01, -5.68, 12.09], [-6.01, -1.44, 12.05], [-6.01, -2.83, 14.07], [-8.01, -4.25, 14.07], [-8.01, -5.67, 16.07], [-6.01, -1.42, 16.07], [-6.01, -2.83, 18.08], [-8.01, -4.25, 18.08], [-8.02, -5.64, 20.1], [-6.0, -1.43, 20.07], [-6.03, -2.81, 22.08], [-8.02, -4.24, 22.17], [-8.02, -5.93, 24.02], [-6.08, -1.39, 24.04], [-4.01, -6.1, 8.53], [-2.01, -1.59, 7.85], [-2.0, -2.82, 9.97], [-4.01, -4.24, 10.08], [-4.01, -5.68, 12.09], [-2.0, -1.44, 12.05], [-2.0, -2.83, 14.07], [-4.01, -4.25, 14.07], [-4.01, -5.67, 16.07], [-2.0, -1.42, 16.07], [-2.0, -2.83, 18.08], [-4.01, -4.25, 18.08], [-4.01, -5.63, 20.1], [-2.0, -1.41, 20.05], [-1.97, -2.8, 22.05], [-3.99, -4.18, 22.12], [-3.99, -5.7, 24.06], [-1.93, -1.44, 24.09], [-4.01, -0.43, 8.53], [-6.01, -7.25, 7.85], [-6.01, -8.49, 9.97], [-8.02, -9.91, 10.08], [-4.01, -0.01, 12.09], [-6.01, -7.11, 12.05], [-6.01, -8.5, 14.07], [-8.01, -9.92, 14.07], [-8.01, -11.33, 16.07], [-6.01, -7.08, 16.07], [-6.01, -8.5, 18.08], [-8.01, -9.92, 18.08], [-8.01, -11.33, 20.1], [-6.01, -7.05, 20.05], [-5.99, -8.52, 22.0], [-7.99, -9.92, 22.13], [-4.02, -0.12, 24.1], [-5.95, -7.14, 23.95], [-8.02, -0.43, 8.53], [-10.02, -7.25, 7.85], [-10.02, -8.49, 9.97], [-4.01, -9.91, 10.08], [-8.01, -0.01, 12.09], [-10.02, -7.11, 12.05], [-10.02, -8.5, 14.07], [-4.01, -9.92, 14.07], [-4.01, -11.33, 16.07], [-10.02, -7.08, 16.07], [-10.02, -8.5, 18.08], [-4.01, -9.92, 18.08], [-8.0, -0.03, 20.05], [-10.02, -7.06, 20.03], [-10.02, -8.54, 21.96], [-4.01, -9.93, 22.03], [-3.98, -11.17, 24.12], [-10.07, -7.2, 23.92], [-8.17, -2.5, 52.63], [-1.51, -0.24, 51.96], [-6.77, -0.24, 50.22], [-8.08, -2.51, 48.65], [-1.43, -0.24, 47.65], [-8.09, -2.5, 45.73], [-1.43, -0.24, 44.73], [-6.76, -0.24, 43.09], [-8.08, -2.5, 41.46], [-1.43, -0.24, 40.46], [-8.09, -2.5, 38.54], [-1.43, -0.24, 37.54], [-6.76, -0.24, 35.9], [-8.08, -2.5, 34.27], [-1.43, -0.24, 33.27], [-8.09, -2.5, 31.35], [-1.45, -0.22, 30.4], [-10.84, -11.22, 28.49], [-8.05, -2.38, 27.72], [-1.64, -0.47, 26.57], [-4.16, -4.77, 52.63], [-5.52, -2.5, 51.96], [-2.76, -2.51, 50.22], [-4.08, -4.77, 48.65], [-5.43, -2.51, 47.65], [-4.08, -4.77, 45.73], [-5.44, -2.5, 44.73], [-2.75, -2.5, 43.09], [-4.08, -4.77, 41.46], [-5.43, -2.51, 40.46], [-4.08, -4.77, 38.54], [-5.44, -2.5, 37.54], [-2.75, -2.5, 35.9], [-4.08, -4.77, 34.27], [-5.43, -2.51, 33.27], [-4.08, -4.77, 31.35], [-5.36, -2.52, 30.33], [-2.66, -2.63, 29.0], [-4.05, -4.65, 26.67], [-5.61, -2.32, 26.36], [-4.16, -9.3, 52.63], [-5.52, -7.04, 51.96], [-2.76, -7.04, 50.22], [-4.08, -9.31, 48.65], [-5.43, -7.04, 47.65], [-4.08, -9.3, 45.73], [-5.44, -7.04, 44.73], [-2.75, -7.04, 43.09], [-4.08, -9.3, 41.46], [-5.43, -7.04, 40.46], [-4.08, -9.3, 38.54], [-5.44, -7.04, 37.54], [-2.75, -7.04, 35.9], [-4.08, -9.3, 34.27], [-5.43, -7.04, 33.27], [-4.08, -9.3, 31.35], [-5.42, -7.08, 30.15], [-2.7, -6.54, 28.53], [-4.09, -9.52, 26.55], [-5.65, -7.17, 26.48], [-8.17, -7.04, 52.63], [-9.53, -4.77, 51.96], [-6.77, -4.78, 50.22], [-8.08, -7.04, 48.65], [-9.44, -4.77, 47.65], [-8.09, -7.04, 45.73], [-9.44, -4.77, 44.73], [-6.76, -4.77, 43.09], [-8.08, -7.04, 41.46], [-9.44, -4.77, 40.46], [-8.09, -7.04, 38.54], [-9.44, -4.77, 37.54], [-6.76, -4.77, 35.9], [-8.08, -7.04, 34.27], [-9.44, -4.77, 33.27], [-8.09, -7.04, 31.35], [-9.45, -4.8, 30.46], [-6.74, -4.7, 28.83], [-8.26, -6.12, 26.88], [-1.55, -3.6, 25.72], [-4.16, -0.24, 52.63], [-9.53, -9.31, 51.96], [-6.77, -9.31, 50.22], [-4.08, -0.24, 48.65], [-9.44, -9.31, 47.65], [-4.08, -0.24, 45.73], [-9.44, -9.3, 44.73], [-6.76, -9.3, 43.09], [-4.08, -0.24, 41.46], [-9.44, -9.31, 40.46], [-4.08, -0.24, 38.54], [-9.44, -9.3, 37.54], [-6.76, -9.3, 35.9], [-4.08, -0.24, 34.27], [-9.44, -9.31, 33.27], [-4.08, -0.24, 31.35], [-9.47, -9.26, 30.28], [-6.81, -9.47, 28.88], [-8.26, -11.0, 26.86], [-9.48, -8.58, 26.02]], "relaxed_positions_A": [[-8.02, -6.1, 8.53], [-6.01, -1.59, 7.85], [-6.01, -2.82, 9.97], [-8.02, -4.24, 10.08], [-8.01, -5.68, 12.09], [-6.01, -1.44, 12.05], [-6.01, -2.83, 14.07], [-8.01, -4.25, 14.07], [-8.01, -5.67, 16.07], [-6.01, -1.42, 16.07], [-6.01, -2.83, 18.08], [-8.01, -4.25, 18.08], [-8.02, -5.64, 20.11], [-6.0, -1.43, 20.06], [-6.04, -2.81, 22.08], [-8.02, -4.25, 22.18], [-8.03, -5.94, 24.04], [-6.08, -1.38, 24.03], [-4.01, -6.1, 8.53], [-2.01, -1.59, 7.85], [-2.0, -2.82, 9.97], [-4.01, -4.24, 10.08], [-4.01, -5.68, 12.09], [-2.0, -1.44, 12.05], [-2.0, -2.83, 14.07], [-4.01, -4.25, 14.07], [-4.01, -5.67, 16.07], [-2.0, -1.42, 16.07], [-2.0, -2.83, 18.08], [-4.01, -4.25, 18.08], [-4.01, -5.63, 20.11], [-2.01, -1.4, 20.05], [-1.96, -2.79, 22.04], [-3.99, -4.17, 22.13], [-4.0, -5.7, 24.05], [-1.94, -1.44, 24.1], [-4.01, -0.43, 8.53], [-6.01, -7.25, 7.85], [-6.01, -8.49, 9.97], [-8.02, -9.91, 10.08], [-4.01, -0.01, 12.09], [-6.01, -7.11, 12.05], [-6.01, -8.5, 14.07], [-8.01, -9.92, 14.07], [-8.01, -11.33, 16.07], [-6.01, -7.08, 16.07], [-6.01, -8.5, 18.08], [-8.01, -9.92, 18.08], [-8.02, -11.32, 20.11], [-6.01, -7.05, 20.05], [-5.99, -8.51, 21.99], [-8.0, -9.92, 22.14], [-4.02, -0.12, 24.11], [-5.95, -7.13, 23.95], [-8.02, -0.43, 8.53], [-10.02, -7.25, 7.85], [-10.02, -8.49, 9.97], [-4.01, -9.91, 10.08], [-8.01, -0.01, 12.09], [-10.02, -7.11, 12.05], [-10.02, -8.5, 14.07], [-4.01, -9.92, 14.07], [-4.01, -11.33, 16.07], [-10.02, -7.08, 16.07], [-10.02, -8.5, 18.08], [-4.01, -9.92, 18.08], [-8.01, -0.03, 20.06], [-10.02, -7.06, 20.03], [-10.03, -8.53, 21.97], [-4.01, -9.92, 22.03], [-3.98, -11.17, 24.11], [-10.08, -7.2, 23.95], [-8.17, -2.52, 52.68], [-1.52, -0.25, 52.0], [-6.77, -0.26, 50.27], [-8.09, -2.52, 48.7], [-1.43, -0.25, 47.7], [-8.09, -2.52, 45.77], [-1.43, -0.25, 44.78], [-6.76, -0.25, 43.14], [-8.09, -2.52, 41.5], [-1.43, -0.25, 40.51], [-8.09, -2.52, 38.58], [-1.43, -0.25, 37.59], [-6.76, -0.25, 35.95], [-8.09, -2.52, 34.31], [-1.43, -0.25, 33.32], [-8.09, -2.52, 31.39], [-1.45, -0.23, 30.47], [-10.84, -11.21, 28.51], [-8.05, -2.37, 27.73], [-1.64, -0.47, 26.57], [-4.16, -4.78, 52.68], [-5.53, -2.52, 52.0], [-2.77, -2.52, 50.27], [-4.08, -4.79, 48.7], [-5.44, -2.52, 47.7], [-4.08, -4.78, 45.77], [-5.44, -2.52, 44.78], [-2.76, -2.52, 43.14], [-4.08, -4.78, 41.5], [-5.44, -2.52, 40.51], [-4.08, -4.78, 38.58], [-5.44, -2.52, 37.59], [-2.76, -2.52, 35.95], [-4.08, -4.78, 34.31], [-5.44, -2.52, 33.32], [-4.08, -4.78, 31.39], [-5.35, -2.53, 30.4], [-2.66, -2.65, 29.01], [-4.06, -4.63, 26.68], [-5.63, -2.31, 26.35], [-4.16, -9.32, 52.68], [-5.53, -7.05, 52.0], [-2.77, -7.06, 50.27], [-4.08, -9.32, 48.7], [-5.44, -7.05, 47.7], [-4.08, -9.32, 45.77], [-5.44, -7.05, 44.78], [-2.76, -7.05, 43.14], [-4.08, -9.32, 41.5], [-5.44, -7.05, 40.51], [-4.08, -9.32, 38.58], [-5.44, -7.05, 37.59], [-2.76, -7.05, 35.95], [-4.08, -9.32, 34.31], [-5.44, -7.05, 33.32], [-4.08, -9.32, 31.39], [-5.43, -7.08, 30.22], [-2.7, -6.49, 28.51], [-4.1, -9.51, 26.59], [-5.66, -7.18, 26.48], [-8.17, -7.05, 52.68], [-9.53, -4.79, 52.0], [-6.77, -4.79, 50.27], [-8.09, -7.05, 48.7], [-9.44, -4.79, 47.7], [-8.09, -7.05, 45.77], [-9.45, -4.78, 44.78], [-6.76, -4.78, 43.14], [-8.09, -7.05, 41.5], [-9.44, -4.79, 40.51], [-8.09, -7.05, 38.58], [-9.45, -4.78, 37.59], [-6.76, -4.78, 35.95], [-8.09, -7.05, 34.31], [-9.44, -4.79, 33.32], [-8.09, -7.05, 31.39], [-9.45, -4.81, 30.52], [-6.78, -4.68, 28.85], [-8.25, -6.18, 26.93], [-1.51, -3.63, 25.73], [-4.16, -0.25, 52.68], [-9.53, -9.32, 52.0], [-6.77, -9.32, 50.27], [-4.08, -0.25, 48.7], [-9.44, -9.32, 47.7], [-4.08, -0.25, 45.77], [-9.45, -9.32, 44.78], [-6.76, -9.32, 43.14], [-4.08, -0.25, 41.5], [-9.44, -9.32, 40.51], [-4.08, -0.25, 38.58], [-9.45, -9.32, 37.59], [-6.76, -9.32, 35.95], [-4.08, -0.25, 34.31], [-9.44, -9.32, 33.32], [-4.08, -0.25, 31.39], [-9.45, -9.29, 30.36], [-6.77, -9.48, 28.88], [-8.26, -11.03, 26.9], [-9.47, -8.6, 26.03]], "largest_force_eV_per_A": 0.054}, "notes_on_the_results": {"warnings": ["The joined cell has rearranged, moving an atom of Mg in Mg₃Sb₂ by 1.2 Å, and another search could end elsewhere."]}, "run_times": ["structure search with the learned potential PET-MAD and D3 (172 atoms): 251 s on 16 vCPUs (AMD EPYC).", "r²SCAN+rVV10 potentials and edges of a bulk crystal in our DFT code, 2 runs (2 to 5 atoms): 4 to 9 s each on 16 vCPUs (AMD EPYC).", "HSE06 band edges of a bulk crystal in our DFT code, 2 runs (2 to 5 atoms): 6 to 8 s each on 16 vCPUs (AMD EPYC).", "r²SCAN+rVV10 relaxation of a slab in our DFT code, 3 runs (72 to 172 atoms): 56 to 480 s each on 16 vCPUs (AMD EPYC, Intel Xeon).", "r²SCAN+rVV10 single point of a slab in our DFT code, 3 runs (72 to 172 atoms): 50 to 271 s each on 16 vCPUs (AMD EPYC)."]}